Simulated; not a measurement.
{"series": "3 layers of WSe₂, stacked as AbA BcB AbA", "what_changes": "the vertical field", "about": "These values are gathered from the members' own records, and the series may have further members that aren't given here. A pair of members is compared in the methods that have both. The methods disagree on it if two put it in opposite orders, each by more than any stated margin, and it's otherwise too close to tell if one is within that margin. Signs are counted likewise. A percentage is null where the mean size is within the margin. Agreement between methods doesn't show that they're right.", "quantities": [{"quantity": "the gap in the stack, in eV", "methods_and_checks": ["Plane-wave PAW DFT in VASP, for free-standing layers with static nuclei, each in its method's own structure. Any values in HSE06 or the RPA are instead single points on the r²SCAN+rVV10 structures. Each layer's type of structure is assumed, and it may never have been made in that form. A stacking's letters are its planes' sites from the bottom, with capitals for the anions and a space between layers. A step is the electrostatic potential in the vacuum above less that below. The response to a field wasn't checked against measurements. The atoms are held."], "members": [{"member": "−2 V/nm", "r²SCAN+rVV10": 1.185, "rev-vdW-DF2": 1.075, "LDA": 1.031, "HSE06": 1.545}, {"member": "−1 V/nm", "r²SCAN+rVV10": 1.325, "rev-vdW-DF2": 1.146, "LDA": 1.083}, {"member": "−0.4 V/nm", "r²SCAN+rVV10": 1.367, "rev-vdW-DF2": 1.168, "LDA": 1.099}, {"member": "0 V/nm", "r²SCAN+rVV10": 1.374, "rev-vdW-DF2": 1.172, "LDA": 1.102, "HSE06": 1.774}, {"member": "+0.4 V/nm", "r²SCAN+rVV10": 1.367, "rev-vdW-DF2": 1.168, "LDA": 1.099}, {"member": "+1 V/nm", "r²SCAN+rVV10": 1.325, "rev-vdW-DF2": 1.146, "LDA": 1.083}, {"member": "+2 V/nm", "r²SCAN+rVV10": 1.19, "rev-vdW-DF2": 1.075, "LDA": 1.031, "HSE06": 1.546}], "agreement": {"margin": 0.003, "all methods": {"on_each_member's_sign": {"agree": 7, "disagree": 0}, "on_each_pair's_order": {"agree": 16, "disagree": 0, "too_close_to_tell": 5}}, "rev-vdW-DF2 against r²SCAN+rVV10": {"on_each_member's_sign": {"agree": 7, "disagree": 0}, "on_each_pair's_order": {"agree": 18, "disagree": 0, "too_close_to_tell": 3}, "mean_difference": -0.169, "mean_absolute_difference_as_percent_of_the_mean_size": 13.0, "mean_absolute_difference_in_changes_between_members_as_percent_of_their_mean_size": 48.2}, "LDA against r²SCAN+rVV10": {"on_each_member's_sign": {"agree": 7, "disagree": 0}, "on_each_pair's_order": {"agree": 16, "disagree": 0, "too_close_to_tell": 5}, "mean_difference": -0.229, "mean_absolute_difference_as_percent_of_the_mean_size": 17.6, "mean_absolute_difference_in_changes_between_members_as_percent_of_their_mean_size": 62.1}, "HSE06 against r²SCAN+rVV10": {"on_each_member's_sign": {"agree": 3, "disagree": 0}, "on_each_pair's_order": {"agree": 2, "disagree": 0, "too_close_to_tell": 1}, "mean_difference": 0.372, "mean_absolute_difference_as_percent_of_the_mean_size": 29.8, "mean_absolute_difference_in_changes_between_members_as_percent_of_their_mean_size": 23.3}}}]}